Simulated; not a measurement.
{"reaction": "Rh(EtCp)(chd) + PH3 → Rh(PH2)(chd) + EtCpH", "what": "Protolysis in the gas: the PH2 of PH3 takes the place of EtCp on Rh, and that leaves with its H.", "abbreviations": {"EtCpH": "1-ethylcyclopentadiene, C7H10", "EtCp": "ethylcyclopentadienyl, C7H9", "chd": "1,3-cyclohexadiene, C6H8"}, "about": "One reaction of two uncharged molecules in the gas. The first is a precursor for atomic layer or chemical vapour deposition, a fragment of one or the product of its earlier exchanges, and the other a co-reactant, etchant, by-product or radical that it may meet. Such reactions run where doses overlap, and are only analogues of those on a surface. The reaction was listed by rule, so the same pair may react faster in another way, and its molecules may never have been made. Each is taken as a monomer, though some, such as BH3 and many of Al's, dimerise. Formulas show which atoms are joined, and no multiple bonds.", "method": {"program": "PySCF 2.15.1, in Gaussian basis sets with density fitting. Elements beyond Kr have scalar-relativistic core potentials, and lighter ones no relativity.", "search": "The learned potential OrbMol-v2 searched each molecule's shapes, conformers and spins. It sought the path from random guesses with the bonds half made, and by drawing the free molecules together, and followed each saddle down on both sides. Isomers of one complex are taken to interconvert freely.", "structures": "The lowest few forms of each molecule and the lowest path's saddles were relaxed in ωB97X-D3(BJ), in def2-TZVP with def2-SVP on C and H. So were that path's intermediates, and the reactants' complex and the deepest one where the potential binds them by over 34 kJ/mol, in one whole spin. That functional also gave the harmonic vibrations (by finite differences), the dipoles, the Mayer bond orders and the Hirshfeld charges, whose free atoms are spherical, spin-restricted Hartree–Fock ones.", "energies": "Single points on those structures in def2-TZVPD, with no counterpoise correction. ωB97M-V is the main method, and each molecule has the spin that is lowest in it. Open shells are unrestricted, and so is a singlet saddle, pair's complex or molecule with a partly filled d shell, where ωB97X-D3(BJ) finds that lower. Those states were tested for stability only in that functional, from which the others start. The d⁰ molecules of Cr, Ru and Os were tested too, unless a doubt says otherwise, but are taken as open shells only where all four functionals prefer that by 8 kJ/mol or more, since exact exchange favours it. Other singlet molecules are restricted and untested. r²SCAN has no exact exchange, and usually puts barriers too low. Spin–orbit coupling is left out, but for the levels of free O, OH and halogen atoms, which are from separate first-order PBE0 runs in our DFT code.", "thermal_terms": "Ideal gases at 1 bar, of rigid rotors with unscaled harmonic vibrations, each in one conformer. The entropy of modes under about 100 cm⁻¹ is damped by Grimme's formula. All the methods share these terms.", "rates": "Transition-state theory from the free reactants over each saddle, with Eckart's tunnelling. That is in series with their meeting, as hard spheres 5 Å across, and with the products' parting, by detailed balance with such a meeting (or for a single product, with its falling apart at kT/h). They're forward rates, in the limit of high pressure, with any complex in a steady state. An error of 10 kJ/mol changes one eightfold at 300 °C. The shared entropies' error can be tenfold too, and isn't in the spread."}, "known_errors": ["Against measurements on small molecules, ωB97M-V missed three of our five marks. Its reaction enthalpies are off by 7 kJ/mol on average (8%) in 27 cases with no transition metal, which passed, and by 20 (24%) in 14 with one, which missed. Its 16 rates of abstraction are off threefold on average, which passed. Its 12 other rates are off twentyfold, and their changes between like cases by 106%, which missed. The worst are its only two of transition metals: Ti(NMe2)4 with NH3 is ten million times too slow, for no known reason, and Fe(CO)4 with H2, which changes spin, 20,000 times too fast. Its 20 activation energies are off by 7 kJ/mol (42%), which missed. In that order CCSD(T), which lacks that Ti case, is off by 6%, 16%, elevenfold, eightfold and 21%. Four more cases have no calculated rate. Nearly all the rates are of silanes and germanes, and none is of Mo, W, Ru, Rh or Ir, nor of an exchange between centres, a silylation, an addition to an oxo or a transfer of O.", "In 47 random cases with a rate, most of them small, a separate search from other random starts gave one over ten times higher in 1 (2%), by 300,000 times, and over ten times lower in 2.", "DFT refines only the potential's lowest saddle for a stage, unless that fails. "], "molecules": {"Rh(EtCp)(chd)": {"spin": "singlet", "reacting_bonds": ["Rh–C 2.21 Å, order 0.38; summed over that group's 5 donor atoms, 1.84"], "charges_e": ["Rh +0.33"], "dipole_D": 0.2, "symmetry_number": 1}, "PH3": {"spin": "singlet", "reacting_bonds": ["H–P 1.42 Å, order 0.98"], "dipole_D": 0.72, "symmetry_number": 3}, "Rh(PH2)(chd)": {"spin": "singlet", "reacting_bonds": ["Rh–P 2.25 Å, order 1.09"], "charges_e": ["Rh +0.24"], "dipole_D": 3.56, "symmetry_number": 1}, "EtCpH": {"spin": "singlet", "reacting_bonds": ["H–C 1.11 Å, order 0.92"], "dipole_D": 0.76, "symmetry_number": 1}}, "reaction_enthalpy_at_298_K_kJ_mol": {"ωB97M-V": 179.2, "PW6B95-D3(BJ)": 171.8, "PBE0-D3(BJ)": 164.3, "r²SCAN-D4": 161.0, "range": "18.2 kJ/mol, 11% of their mean size", "signs": "agree"}, "of_which_zero_point_kJ_mol": 4.1, "reaction_entropy_at_298_K_J_mol_K": 53.9, "ωB97M-V_reaction_free_energy_at_1_bar_kJ_mol": {"100 °C": 158.8, "200 °C": 153.0, "300 °C": 147.2, "400 °C": 141.3}, "paths": [{"whole_spin": "singlet", "tries": 208, "path": "The lowest found. A lower one may exist.", "stages": [{"saddle_between": "the reactants' complex and the products' complex, by descents on the potential, whose saddle is like this one", "imaginary_mode_cm-1": "1248i", "enthalpy_over_the_free_reactants_at_298_K_kJ_mol": {"ωB97M-V": 127.0, "PW6B95-D3(BJ)": 116.1, "PBE0-D3(BJ)": 91.4, "r²SCAN-D4": 81.7, "range": "45.3 kJ/mol, 44% of their mean size", "signs": "agree"}, "of_which_zero_point_kJ_mol": -3.0, "entropy_at_298_K_J_mol_K": -156.9, "parting": ["Rh–C 2.26 Å, order 0.41; summed over that group's 5 donor atoms, 0.75", "H–P 1.71 Å, order 0.46"], "forming": ["Rh–P 2.26 Å, order 0.84", "H–C 1.38 Å, order 0.45"], "charge_on_the_first_reactants_atoms_e": 0.03, "structure_Å": "Rh 0.00 0.00 0.00; C -2.13 -1.53 2.60; H -2.71 -2.37 3.01; H -2.77 -0.63 2.63; H -1.91 -1.75 1.54; C -0.83 -1.31 3.37; H -0.24 -2.25 3.38; H -1.06 -1.11 4.43; C 0.04 -0.20 2.85; C 1.45 -0.08 3.12; H 1.94 -0.57 3.97; C 1.88 1.18 2.55; H 2.90 1.58 2.58; C 0.82 1.74 1.86; H 0.83 2.68 1.31; C -0.35 0.89 2.05; H -1.39 1.21 1.90; C -0.03 -0.07 -2.06; H 0.89 -0.19 -2.63; C -0.52 1.23 -1.69; H 0.09 2.12 -1.87; C -1.64 1.29 -0.85; H -1.88 2.26 -0.40; C -2.78 0.28 -0.90; H -3.60 0.69 -1.51; H -3.18 0.15 0.11; C -2.31 -1.07 -1.47; H -2.70 -1.90 -0.86; H -2.71 -1.23 -2.49; C -0.80 -1.16 -1.54; H -0.40 -2.16 -1.70; P 1.54 -1.55 0.57; H 2.37 -2.02 -0.48; H 0.96 -2.80 0.88; H 1.92 -0.89 2.10"}], "lowest_complexes_found": [{"what": "the products' complex", "enthalpy_over_the_free_reactants_at_298_K_kJ_mol": {"ωB97M-V": 44.4, "PW6B95-D3(BJ)": 42.4, "PBE0-D3(BJ)": 28.8, "r²SCAN-D4": 25.7, "range": "18.7 kJ/mol, 53% of their mean size", "signs": "agree"}, "entropy_at_298_K_J_mol_K": -171.2, "parting": ["Rh–C 2.15 Å, order 0.48; summed over that group's 5 donor atoms, 2.01", "H–P 2.51 Å, order 0.00"], "forming": ["Rh–P 2.40 Å, order 0.82", "H–C 1.10 Å, order 0.94"], "charge_on_the_first_reactants_atoms_e": 0.2}]}], "rates": {"°C": [100, 200, 300, 400], "log10_rate_constant_cm3_per_molecule_and_s": {"ωB97M-V": [-32.5, -28.5, -25.9, -24.1], "PW6B95-D3(BJ)": [-31.1, -27.3, -24.9, -23.2], "PBE0-D3(BJ)": [-29.7, -25.0, -22.7, -21.3], "r²SCAN-D4": [-29.2, -24.4, -21.9, -20.6], "range": [3.3, 4.1, 4.0, 3.5]}, "ωB97M-V_log10_chance_per_collision": [-23.1, -19.2, -16.6, -14.8], "ωB97M-V_limited_at_300_°C_by": "a saddle", "ωB97M-V_tunnelling_factor_at_the_highest_saddle": [1.0, 1.0, 1.0, 1.0]}, "run_times": ["search over shapes, conformers and spins, with the learned potential OrbMol-v2 (31 atoms): 333 s on 16 vCPUs (AMD EPYC).", "ωB97X-D3(BJ) relaxations and vibrations, and single points in four functionals, in PySCF, 2 runs (18 to 31 atoms): 2,735 to 4,658 s each on 16 vCPUs (AMD EPYC).", "search over shapes, conformers and spins, with the learned potential OrbMol-v2, 3 runs (4 to 18 atoms): 14 to 122 s each on 4 vCPUs (AMD EPYC, Intel Xeon).", "ωB97X-D3(BJ) relaxations and vibrations, and single points in four functionals, in PySCF, 2 runs (4 to 17 atoms): 21 to 633 s each on 4 vCPUs (AMD EPYC).", "search for a reaction's path, with the learned potential OrbMol-v2, 2 runs (35 atoms): 3,432 to 3,762 s each on 16 vCPUs (AMD EPYC).", "ωB97X-D3(BJ) saddle search and vibrations, and single points in four functionals, in PySCF (35 atoms): 5,782 s on 16 vCPUs (AMD EPYC).", "ωB97X-D3(BJ) relaxation of a complex, its vibrations, and single points in four functionals, in PySCF (35 atoms): 7,552 s on 16 vCPUs (AMD EPYC)."]}